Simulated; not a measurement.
{"series": "Thermal ALD from Mo(N(CH3)2)4 and SiH4 and then H2", "what_changes": "the film or its face", "about": "These values are gathered from the members' own records, and the series may have further members that aren't given here. A pair of members is compared in the methods that have both. The methods disagree on it if two put it in opposite orders, each by more than any stated margin, and it's otherwise too close to tell if one is within that margin. Signs are counted likewise. A percentage is null where the mean size is within the margin. Agreement between methods doesn't show that they're right.", "quantities": [{"quantity": "the lowest temperature at which the precursor by itself goes on depositing its metal, or a carbide, nitride, oxide or phosphide of it, in K", "methods_and_checks": ["Our own mean-field simulations of thermal ALD on one face of the film, every 25 °C from 50 to 650 °C, with rate constants from plane-wave DFT: rev-vdW-DF2's structures and vibrations, and each functional's single points. Doses are 10 Pa of the precursor for 2 s and 100 Pa of each co-reactant for 10 s. optB88-vdW is close kin to rev-vdW-DF2, and RPBE has no dispersion, which can give a molecule a false barrier to landing. The model has only the film's own surface and buries free carbon only where a quantity says so, so it can miss the decomposition that ends a real window. It assumes that by-products never return, so that an uphill cycle can run, that a dose of Si or B limits itself, and that just one layer of a compound film can react in a cycle, and mixes freely. It also assumes that H and a co-reactant's own species don't crowd the precursor's, though in DFT's layers they do. Many windows rest on that, so a note gives rev-vdW-DF2's value with shared crowding where it differs. Each cycle has its own list of steps, whose choice can change a carbon-bearing precursor's growth hundreds of times, and decide whether there is any. A full layer can jam, since a step's products need their whole size in it, which can give a false lack of growth. Growth can be very sensitive to those sizes: making one residue 7% smaller cut one cycle's a hundredfold, and giving fragments that differ only in H their own sizes, in place of one, moved some onsets by over 200 K, in several functionals alike. Growth counts as the film's where it's near its composition, the precursor doesn't go on depositing with its residues, and no one foreign solid stays favoured, with over one atom a nm² of its foreign elements on the face, through all the doses (in unlimited growth, the precursor's) of the last cycle, or of most of the last ones where they swing. One usually is after some dose, so a real film may be impure. Growth doesn't count as self-limited where a longer dose of the precursor, or of a co-reactant with Al or Zn, was found to raise the deposit steeply, to several layers. All four functionals put every checked deposition from a halide, a carbonyl or RuO4 too far uphill, by about half of its enthalpy's mean size, so a lack of growth, or etching, may be false even where they agree. This model missed our pass mark against published processes (70% of each outcome right, and temperatures within 50 K, better than guessing their median and 75% in order). So did an earlier version, whose cases guided its changes. It ran at its own doses, on flat faces, and is fitted to no case, but wasn't built blind to any. Growth counted, self-limited or not, at any temperature that the paper tried, unless one foreign solid stayed favoured. The figures are rev-vdW-DF2's. Its new cases are too few for a pass. Of 6 processes that grew the metal, it grew it in 3, but all of those are just old cases with one more dose. In 6 that grew an oxide or a nitride, it grew no metal, but nothing else either. For 7 precursors, its temperatures of decomposition were a mean 219 K from the published ones (42% of the absolute temperature; +162 K with its sign), or 120 K (23%; +40 K) if their carbon can become graphite, against 85 K for guessing their median. Many of the published ones are only upper bounds, and one is disputed. On the old cases, which are no test of the changes, it grew the metal in 19 of the 24 that did (RPBE in 4, and rev-vdW-DF2 in 2 if every adsorbate crowds every other), and wrongly in 3 of the 11 that didn't. It was off by 78 K (16%; +58 K) in 18 lowest reported temperatures of growth, against 47 K for guessing, and by 267 K (50%; +255 K) in 8 of decomposition, or 126 K (24%; +37 K) with graphite, against 86 K. Temperatures outside 50 to 650 °C count as those ends, and without graphite 9 of the 15 precursors didn't decompose below 650 °C. Most of the processes that grew the metal burn the ligands of Ru, Rh or Ir, and none confirms the model's growth from a chloride, or of a silicide or an aluminide. The model also missed our pass mark on published processes for Co, Cu, Ni, Pt, W and four nitrides, with no silicide or aluminide among them. They were listed beforehand, but the model was then changed after runs on closely related cycles, and a few weren't calculated. In rev-vdW-DF2 it grew the metal in 13 of 15 that did (7 if every adsorbate crowds every other, and 4 in RPBE), though two of those were only a Cu precursor's own decomposition. The count stayed at 13 until more of nitrogen's steps were added, which made it 14, but that came after these results had been seen, so the gain is no test. It grew the metal in just 2 of 12 more that had been set aside as poorer tests. It grew a conducting nitride in 2 of 10 that did, and only from 450 °C. Of 28 that gave an oxide, another nitride or nothing, it wrongly grew the conductor in 11 (4 with that crowding), and nothing in 14. With O₂ or O₃ as the only co-reactant, all 12 processes of Co, Cu, Ni and W really gave oxides, but it gave the metal in 7. It was off by a mean 122 K (23% of the absolute temperature; +89 K with its sign) in 11 lowest reported temperatures of growth, most of all on the nitrides, against 79 K for guessing their median. In 11 temperatures of decomposition, many only bounds and none on Cu or Ni, it was off by 264 K (51%; +264 K), or 135 K (26%; +84 K) with graphite, against 66 K. Those figures count as 650 °C the 2 that didn't grow below that, and the 7 that didn't decompose (1 with graphite)."], "members": [{"member": "Mo₃Si(110)", "note": "No temperature can be given in RPBE. Any metal from the precursor by itself grows at this compound face's rates, though it would soon cover the face, so such growth may be false. The precursor's carbon has no sink in the model's main runs, so any that stays shuts the face, and limits the growth by assumption. A lack of deposition by the precursor alone, or a window's upper end, is therefore no sign that it's stable. In the other limit, if its carbon can also become graphite with no barrier, which may be too easy, the precursor alone first goes on depositing at 100 °C in rev-vdW-DF2. Only bare C atoms and chains become graphite, so any other fragments can jam the face, and delay that by over 100 K. Near or below the simulated amounts of N*, DFT's layers rebuild the face or react, so their saturation is unsure, and a real face may go on reacting.", "rev-vdW-DF2": 398.0, "r²SCAN+rVV10": 473.0, "optB88-vdW": 448.0}, {"member": "Mo₅Si₃(110)", "note": "No temperature can be given in RPBE. Any metal from the precursor by itself grows at this compound face's rates, though it would soon cover the face, so such growth may be false. The precursor's carbon has no sink in the model's main runs, so any that stays shuts the face, and limits the growth by assumption. A lack of deposition by the precursor alone, or a window's upper end, is therefore no sign that it's stable. In the other limit, if its carbon can also become graphite with no barrier, which may be too easy, the precursor alone first goes on depositing at 200 °C in rev-vdW-DF2. Only bare C atoms and chains become graphite, so any other fragments can jam the face, and delay that by over 100 K.", "rev-vdW-DF2": 473.0, "r²SCAN+rVV10": 498.0, "optB88-vdW": 473.0}, {"member": "hexagonal MoSi₂(10-11)", "note": "No temperature can be given in RPBE. Perhaps lower in rev-vdW-DF2 and optB88-vdW. Any metal from the precursor by itself grows at this compound face's rates, though it would soon cover the face, so such growth may be false. The precursor's carbon has no sink in the model's main runs, so any that stays shuts the face, and limits the growth by assumption. A lack of deposition by the precursor alone, or a window's upper end, is therefore no sign that it's stable. In the other limit, if its carbon can also become graphite with no barrier, which may be too easy, the precursor alone first goes on depositing at 50 °C in rev-vdW-DF2. Only bare C atoms and chains become graphite, so any other fragments can jam the face, and delay that by over 100 K. Near or below the simulated amounts of N*, DFT's layers rebuild the face or react, so their saturation is unsure, and a real face may go on reacting.", "rev-vdW-DF2": 323.0, "r²SCAN+rVV10": 348.0, "optB88-vdW": 323.0}, {"member": "tetragonal MoSi₂(110)", "note": "No temperature can be given in RPBE. Any metal from the precursor by itself grows at this compound face's rates, though it would soon cover the face, so such growth may be false. The precursor's carbon has no sink in the model's main runs, so any that stays shuts the face, and limits the growth by assumption. A lack of deposition by the precursor alone, or a window's upper end, is therefore no sign that it's stable. In the other limit, if its carbon can also become graphite with no barrier, which may be too easy, the precursor alone first goes on depositing at 225 °C in rev-vdW-DF2. Only bare C atoms and chains become graphite, so any other fragments can jam the face, and delay that by over 100 K.", "rev-vdW-DF2": 498.0, "r²SCAN+rVV10": 523.0, "optB88-vdW": 473.0}, {"member": "tetragonal MoSi₂(112)", "note": "No temperature can be given in RPBE. Any metal from the precursor by itself grows at this compound face's rates, though it would soon cover the face, so such growth may be false. The precursor's carbon has no sink in the model's main runs, so any that stays shuts the face, and limits the growth by assumption. A lack of deposition by the precursor alone, or a window's upper end, is therefore no sign that it's stable. In the other limit, if its carbon can also become graphite with no barrier, which may be too easy, the precursor alone first goes on depositing at 175 °C in rev-vdW-DF2. Only bare C atoms and chains become graphite, so any other fragments can jam the face, and delay that by over 100 K.", "rev-vdW-DF2": 448.0, "r²SCAN+rVV10": 498.0, "optB88-vdW": 448.0}], "agreement": {"margin": 25.0, "all methods": {"on_each_member's_sign": {"agree": 5, "disagree": 0}, "on_each_pair's_order": {"agree": 4, "disagree": 0, "too_close_to_tell": 6}}, "r²SCAN+rVV10 against rev-vdW-DF2": {"on_each_member's_sign": {"agree": 5, "disagree": 0}, "on_each_pair's_order": {"agree": 5, "disagree": 0, "too_close_to_tell": 5}, "mean_difference": 40.0, "mean_absolute_difference_as_percent_of_the_mean_size": 9.3, "mean_absolute_difference_in_changes_between_members_as_percent_of_their_mean_size": 29.4}, "optB88-vdW against rev-vdW-DF2": {"on_each_member's_sign": {"agree": 5, "disagree": 0}, "on_each_pair's_order": {"agree": 4, "disagree": 0, "too_close_to_tell": 6}, "mean_difference": 5.0, "mean_absolute_difference_as_percent_of_the_mean_size": 3.5, "mean_absolute_difference_in_changes_between_members_as_percent_of_their_mean_size": 35.3}}}, {"quantity": "the lowest temperature at which one dose of the precursor by itself leaves a C atom a nm² in broken ligands, in K", "methods_and_checks": ["Our own mean-field simulations of thermal ALD on one face of the film, every 25 °C from 50 to 650 °C, with rate constants from plane-wave DFT: rev-vdW-DF2's structures and vibrations, and each functional's single points. Doses are 10 Pa of the precursor for 2 s and 100 Pa of each co-reactant for 10 s. optB88-vdW is close kin to rev-vdW-DF2, and RPBE has no dispersion, which can give a molecule a false barrier to landing. The model has only the film's own surface and buries free carbon only where a quantity says so, so it can miss the decomposition that ends a real window. It assumes that by-products never return, so that an uphill cycle can run, that a dose of Si or B limits itself, and that just one layer of a compound film can react in a cycle, and mixes freely. It also assumes that H and a co-reactant's own species don't crowd the precursor's, though in DFT's layers they do. Many windows rest on that, so a note gives rev-vdW-DF2's value with shared crowding where it differs. Each cycle has its own list of steps, whose choice can change a carbon-bearing precursor's growth hundreds of times, and decide whether there is any. A full layer can jam, since a step's products need their whole size in it, which can give a false lack of growth. Growth can be very sensitive to those sizes: making one residue 7% smaller cut one cycle's a hundredfold, and giving fragments that differ only in H their own sizes, in place of one, moved some onsets by over 200 K, in several functionals alike. Growth counts as the film's where it's near its composition, the precursor doesn't go on depositing with its residues, and no one foreign solid stays favoured, with over one atom a nm² of its foreign elements on the face, through all the doses (in unlimited growth, the precursor's) of the last cycle, or of most of the last ones where they swing. One usually is after some dose, so a real film may be impure. Growth doesn't count as self-limited where a longer dose of the precursor, or of a co-reactant with Al or Zn, was found to raise the deposit steeply, to several layers. All four functionals put every checked deposition from a halide, a carbonyl or RuO4 too far uphill, by about half of its enthalpy's mean size, so a lack of growth, or etching, may be false even where they agree. This model missed our pass mark against published processes (70% of each outcome right, and temperatures within 50 K, better than guessing their median and 75% in order). So did an earlier version, whose cases guided its changes. It ran at its own doses, on flat faces, and is fitted to no case, but wasn't built blind to any. Growth counted, self-limited or not, at any temperature that the paper tried, unless one foreign solid stayed favoured. The figures are rev-vdW-DF2's. Its new cases are too few for a pass. Of 6 processes that grew the metal, it grew it in 3, but all of those are just old cases with one more dose. In 6 that grew an oxide or a nitride, it grew no metal, but nothing else either. For 7 precursors, its temperatures of decomposition were a mean 219 K from the published ones (42% of the absolute temperature; +162 K with its sign), or 120 K (23%; +40 K) if their carbon can become graphite, against 85 K for guessing their median. Many of the published ones are only upper bounds, and one is disputed. On the old cases, which are no test of the changes, it grew the metal in 19 of the 24 that did (RPBE in 4, and rev-vdW-DF2 in 2 if every adsorbate crowds every other), and wrongly in 3 of the 11 that didn't. It was off by 78 K (16%; +58 K) in 18 lowest reported temperatures of growth, against 47 K for guessing, and by 267 K (50%; +255 K) in 8 of decomposition, or 126 K (24%; +37 K) with graphite, against 86 K. Temperatures outside 50 to 650 °C count as those ends, and without graphite 9 of the 15 precursors didn't decompose below 650 °C. Most of the processes that grew the metal burn the ligands of Ru, Rh or Ir, and none confirms the model's growth from a chloride, or of a silicide or an aluminide. The model also missed our pass mark on published processes for Co, Cu, Ni, Pt, W and four nitrides, with no silicide or aluminide among them. They were listed beforehand, but the model was then changed after runs on closely related cycles, and a few weren't calculated. In rev-vdW-DF2 it grew the metal in 13 of 15 that did (7 if every adsorbate crowds every other, and 4 in RPBE), though two of those were only a Cu precursor's own decomposition. The count stayed at 13 until more of nitrogen's steps were added, which made it 14, but that came after these results had been seen, so the gain is no test. It grew the metal in just 2 of 12 more that had been set aside as poorer tests. It grew a conducting nitride in 2 of 10 that did, and only from 450 °C. Of 28 that gave an oxide, another nitride or nothing, it wrongly grew the conductor in 11 (4 with that crowding), and nothing in 14. With O₂ or O₃ as the only co-reactant, all 12 processes of Co, Cu, Ni and W really gave oxides, but it gave the metal in 7. It was off by a mean 122 K (23% of the absolute temperature; +89 K with its sign) in 11 lowest reported temperatures of growth, most of all on the nitrides, against 79 K for guessing their median. In 11 temperatures of decomposition, many only bounds and none on Cu or Ni, it was off by 264 K (51%; +264 K), or 135 K (26%; +84 K) with graphite, against 66 K. Those figures count as 650 °C the 2 that didn't grow below that, and the 7 that didn't decompose (1 with graphite)."], "members": [{"member": "Mo₃Si(110)", "note": "None up to 923 K in RPBE. Perhaps lower in rev-vdW-DF2, r²SCAN+rVV10 and optB88-vdW. Any metal from the precursor by itself grows at this compound face's rates, though it would soon cover the face, so such growth may be false. The precursor's carbon has no sink in the model's main runs, so any that stays shuts the face, and limits the growth by assumption. A lack of deposition by the precursor alone, or a window's upper end, is therefore no sign that it's stable. In the other limit, if its carbon can also become graphite with no barrier, which may be too easy, the precursor alone first goes on depositing at 100 °C in rev-vdW-DF2. Only bare C atoms and chains become graphite, so any other fragments can jam the face, and delay that by over 100 K. Near or below the simulated amounts of N*, DFT's layers rebuild the face or react, so their saturation is unsure, and a real face may go on reacting.", "r²SCAN+rVV10": 323.0, "optB88-vdW": 323.0}, {"member": "Mo₅Si₃(110)", "note": "None up to 923 K in RPBE. Perhaps lower in rev-vdW-DF2, r²SCAN+rVV10 and optB88-vdW. Any metal from the precursor by itself grows at this compound face's rates, though it would soon cover the face, so such growth may be false. The precursor's carbon has no sink in the model's main runs, so any that stays shuts the face, and limits the growth by assumption. A lack of deposition by the precursor alone, or a window's upper end, is therefore no sign that it's stable. In the other limit, if its carbon can also become graphite with no barrier, which may be too easy, the precursor alone first goes on depositing at 200 °C in rev-vdW-DF2. Only bare C atoms and chains become graphite, so any other fragments can jam the face, and delay that by over 100 K.", "r²SCAN+rVV10": 323.0, "optB88-vdW": 323.0}, {"member": "hexagonal MoSi₂(10-11)", "note": "None up to 923 K in RPBE. Perhaps lower in rev-vdW-DF2, r²SCAN+rVV10 and optB88-vdW. With shared crowding, none. Any metal from the precursor by itself grows at this compound face's rates, though it would soon cover the face, so such growth may be false. The precursor's carbon has no sink in the model's main runs, so any that stays shuts the face, and limits the growth by assumption. A lack of deposition by the precursor alone, or a window's upper end, is therefore no sign that it's stable. In the other limit, if its carbon can also become graphite with no barrier, which may be too easy, the precursor alone first goes on depositing at 50 °C in rev-vdW-DF2. Only bare C atoms and chains become graphite, so any other fragments can jam the face, and delay that by over 100 K. Near or below the simulated amounts of N*, DFT's layers rebuild the face or react, so their saturation is unsure, and a real face may go on reacting.", "r²SCAN+rVV10": 323.0, "optB88-vdW": 323.0}, {"member": "tetragonal MoSi₂(110)", "note": "None up to 923 K in RPBE. Perhaps lower in rev-vdW-DF2, r²SCAN+rVV10 and optB88-vdW. Any metal from the precursor by itself grows at this compound face's rates, though it would soon cover the face, so such growth may be false. The precursor's carbon has no sink in the model's main runs, so any that stays shuts the face, and limits the growth by assumption. A lack of deposition by the precursor alone, or a window's upper end, is therefore no sign that it's stable. In the other limit, if its carbon can also become graphite with no barrier, which may be too easy, the precursor alone first goes on depositing at 225 °C in rev-vdW-DF2. Only bare C atoms and chains become graphite, so any other fragments can jam the face, and delay that by over 100 K.", "r²SCAN+rVV10": 323.0, "optB88-vdW": 323.0}, {"member": "tetragonal MoSi₂(112)", "note": "None up to 923 K in RPBE. Perhaps lower in rev-vdW-DF2, r²SCAN+rVV10 and optB88-vdW. With shared crowding, none. Any metal from the precursor by itself grows at this compound face's rates, though it would soon cover the face, so such growth may be false. The precursor's carbon has no sink in the model's main runs, so any that stays shuts the face, and limits the growth by assumption. A lack of deposition by the precursor alone, or a window's upper end, is therefore no sign that it's stable. In the other limit, if its carbon can also become graphite with no barrier, which may be too easy, the precursor alone first goes on depositing at 175 °C in rev-vdW-DF2. Only bare C atoms and chains become graphite, so any other fragments can jam the face, and delay that by over 100 K.", "r²SCAN+rVV10": 323.0, "optB88-vdW": 323.0}]}, {"quantity": "the lowest temperature at which the precursor by itself goes on depositing if its carbon can also become graphite with no barrier, in K", "methods_and_checks": ["Our own mean-field simulations of thermal ALD on one face of the film, every 25 °C from 50 to 650 °C, with rate constants from plane-wave DFT: rev-vdW-DF2's structures and vibrations, and each functional's single points. Doses are 10 Pa of the precursor for 2 s and 100 Pa of each co-reactant for 10 s. optB88-vdW is close kin to rev-vdW-DF2, and RPBE has no dispersion, which can give a molecule a false barrier to landing. The model has only the film's own surface and buries free carbon only where a quantity says so, so it can miss the decomposition that ends a real window. It assumes that by-products never return, so that an uphill cycle can run, that a dose of Si or B limits itself, and that just one layer of a compound film can react in a cycle, and mixes freely. It also assumes that H and a co-reactant's own species don't crowd the precursor's, though in DFT's layers they do. Many windows rest on that, so a note gives rev-vdW-DF2's value with shared crowding where it differs. Each cycle has its own list of steps, whose choice can change a carbon-bearing precursor's growth hundreds of times, and decide whether there is any. A full layer can jam, since a step's products need their whole size in it, which can give a false lack of growth. Growth can be very sensitive to those sizes: making one residue 7% smaller cut one cycle's a hundredfold, and giving fragments that differ only in H their own sizes, in place of one, moved some onsets by over 200 K, in several functionals alike. Growth counts as the film's where it's near its composition, the precursor doesn't go on depositing with its residues, and no one foreign solid stays favoured, with over one atom a nm² of its foreign elements on the face, through all the doses (in unlimited growth, the precursor's) of the last cycle, or of most of the last ones where they swing. One usually is after some dose, so a real film may be impure. Growth doesn't count as self-limited where a longer dose of the precursor, or of a co-reactant with Al or Zn, was found to raise the deposit steeply, to several layers. All four functionals put every checked deposition from a halide, a carbonyl or RuO4 too far uphill, by about half of its enthalpy's mean size, so a lack of growth, or etching, may be false even where they agree. This model missed our pass mark against published processes (70% of each outcome right, and temperatures within 50 K, better than guessing their median and 75% in order). So did an earlier version, whose cases guided its changes. It ran at its own doses, on flat faces, and is fitted to no case, but wasn't built blind to any. Growth counted, self-limited or not, at any temperature that the paper tried, unless one foreign solid stayed favoured. The figures are rev-vdW-DF2's. Its new cases are too few for a pass. Of 6 processes that grew the metal, it grew it in 3, but all of those are just old cases with one more dose. In 6 that grew an oxide or a nitride, it grew no metal, but nothing else either. For 7 precursors, its temperatures of decomposition were a mean 219 K from the published ones (42% of the absolute temperature; +162 K with its sign), or 120 K (23%; +40 K) if their carbon can become graphite, against 85 K for guessing their median. Many of the published ones are only upper bounds, and one is disputed. On the old cases, which are no test of the changes, it grew the metal in 19 of the 24 that did (RPBE in 4, and rev-vdW-DF2 in 2 if every adsorbate crowds every other), and wrongly in 3 of the 11 that didn't. It was off by 78 K (16%; +58 K) in 18 lowest reported temperatures of growth, against 47 K for guessing, and by 267 K (50%; +255 K) in 8 of decomposition, or 126 K (24%; +37 K) with graphite, against 86 K. Temperatures outside 50 to 650 °C count as those ends, and without graphite 9 of the 15 precursors didn't decompose below 650 °C. Most of the processes that grew the metal burn the ligands of Ru, Rh or Ir, and none confirms the model's growth from a chloride, or of a silicide or an aluminide. The model also missed our pass mark on published processes for Co, Cu, Ni, Pt, W and four nitrides, with no silicide or aluminide among them. They were listed beforehand, but the model was then changed after runs on closely related cycles, and a few weren't calculated. In rev-vdW-DF2 it grew the metal in 13 of 15 that did (7 if every adsorbate crowds every other, and 4 in RPBE), though two of those were only a Cu precursor's own decomposition. The count stayed at 13 until more of nitrogen's steps were added, which made it 14, but that came after these results had been seen, so the gain is no test. It grew the metal in just 2 of 12 more that had been set aside as poorer tests. It grew a conducting nitride in 2 of 10 that did, and only from 450 °C. Of 28 that gave an oxide, another nitride or nothing, it wrongly grew the conductor in 11 (4 with that crowding), and nothing in 14. With O₂ or O₃ as the only co-reactant, all 12 processes of Co, Cu, Ni and W really gave oxides, but it gave the metal in 7. It was off by a mean 122 K (23% of the absolute temperature; +89 K with its sign) in 11 lowest reported temperatures of growth, most of all on the nitrides, against 79 K for guessing their median. In 11 temperatures of decomposition, many only bounds and none on Cu or Ni, it was off by 264 K (51%; +264 K), or 135 K (26%; +84 K) with graphite, against 66 K. Those figures count as 650 °C the 2 that didn't grow below that, and the 7 that didn't decompose (1 with graphite)."], "members": [{"member": "Mo₃Si(110)", "note": "No temperature can be given in RPBE. With shared crowding, 423 K. Any metal from the precursor by itself grows at this compound face's rates, though it would soon cover the face, so such growth may be false. The precursor's carbon has no sink in the model's main runs, so any that stays shuts the face, and limits the growth by assumption. A lack of deposition by the precursor alone, or a window's upper end, is therefore no sign that it's stable. In the other limit, if its carbon can also become graphite with no barrier, which may be too easy, the precursor alone first goes on depositing at 100 °C in rev-vdW-DF2. Only bare C atoms and chains become graphite, so any other fragments can jam the face, and delay that by over 100 K. Near or below the simulated amounts of N*, DFT's layers rebuild the face or react, so their saturation is unsure, and a real face may go on reacting.", "r²SCAN+rVV10": 448.0}, {"member": "Mo₅Si₃(110)", "note": "No temperature can be given in RPBE. Any metal from the precursor by itself grows at this compound face's rates, though it would soon cover the face, so such growth may be false. The precursor's carbon has no sink in the model's main runs, so any that stays shuts the face, and limits the growth by assumption. A lack of deposition by the precursor alone, or a window's upper end, is therefore no sign that it's stable. In the other limit, if its carbon can also become graphite with no barrier, which may be too easy, the precursor alone first goes on depositing at 200 °C in rev-vdW-DF2. Only bare C atoms and chains become graphite, so any other fragments can jam the face, and delay that by over 100 K.", "rev-vdW-DF2": 473.0, "r²SCAN+rVV10": 498.0, "optB88-vdW": 473.0}, {"member": "hexagonal MoSi₂(10-11)", "note": "No temperature can be given in RPBE. Perhaps lower in rev-vdW-DF2 and optB88-vdW. Any metal from the precursor by itself grows at this compound face's rates, though it would soon cover the face, so such growth may be false. The precursor's carbon has no sink in the model's main runs, so any that stays shuts the face, and limits the growth by assumption. A lack of deposition by the precursor alone, or a window's upper end, is therefore no sign that it's stable. In the other limit, if its carbon can also become graphite with no barrier, which may be too easy, the precursor alone first goes on depositing at 50 °C in rev-vdW-DF2. Only bare C atoms and chains become graphite, so any other fragments can jam the face, and delay that by over 100 K. Near or below the simulated amounts of N*, DFT's layers rebuild the face or react, so their saturation is unsure, and a real face may go on reacting.", "rev-vdW-DF2": 323.0, "r²SCAN+rVV10": 348.0, "optB88-vdW": 323.0}, {"member": "tetragonal MoSi₂(110)", "note": "No temperature can be given in RPBE. Any metal from the precursor by itself grows at this compound face's rates, though it would soon cover the face, so such growth may be false. The precursor's carbon has no sink in the model's main runs, so any that stays shuts the face, and limits the growth by assumption. A lack of deposition by the precursor alone, or a window's upper end, is therefore no sign that it's stable. In the other limit, if its carbon can also become graphite with no barrier, which may be too easy, the precursor alone first goes on depositing at 225 °C in rev-vdW-DF2. Only bare C atoms and chains become graphite, so any other fragments can jam the face, and delay that by over 100 K.", "rev-vdW-DF2": 498.0, "r²SCAN+rVV10": 523.0, "optB88-vdW": 473.0}, {"member": "tetragonal MoSi₂(112)", "note": "No temperature can be given in RPBE. Any metal from the precursor by itself grows at this compound face's rates, though it would soon cover the face, so such growth may be false. The precursor's carbon has no sink in the model's main runs, so any that stays shuts the face, and limits the growth by assumption. A lack of deposition by the precursor alone, or a window's upper end, is therefore no sign that it's stable. In the other limit, if its carbon can also become graphite with no barrier, which may be too easy, the precursor alone first goes on depositing at 175 °C in rev-vdW-DF2. Only bare C atoms and chains become graphite, so any other fragments can jam the face, and delay that by over 100 K.", "rev-vdW-DF2": 448.0, "r²SCAN+rVV10": 498.0, "optB88-vdW": 448.0}]}, {"quantity": "the width of the film's window of self-limited growth up to 400 °C, in K (25 for each temperature in it)", "methods_and_checks": ["Our own mean-field simulations of thermal ALD on one face of the film, every 25 °C from 50 to 650 °C, with rate constants from plane-wave DFT: rev-vdW-DF2's structures and vibrations, and each functional's single points. Doses are 10 Pa of the precursor for 2 s and 100 Pa of each co-reactant for 10 s. optB88-vdW is close kin to rev-vdW-DF2, and RPBE has no dispersion, which can give a molecule a false barrier to landing. The model has only the film's own surface and buries free carbon only where a quantity says so, so it can miss the decomposition that ends a real window. It assumes that by-products never return, so that an uphill cycle can run, that a dose of Si or B limits itself, and that just one layer of a compound film can react in a cycle, and mixes freely. It also assumes that H and a co-reactant's own species don't crowd the precursor's, though in DFT's layers they do. Many windows rest on that, so a note gives rev-vdW-DF2's value with shared crowding where it differs. Each cycle has its own list of steps, whose choice can change a carbon-bearing precursor's growth hundreds of times, and decide whether there is any. A full layer can jam, since a step's products need their whole size in it, which can give a false lack of growth. Growth can be very sensitive to those sizes: making one residue 7% smaller cut one cycle's a hundredfold, and giving fragments that differ only in H their own sizes, in place of one, moved some onsets by over 200 K, in several functionals alike. Growth counts as the film's where it's near its composition, the precursor doesn't go on depositing with its residues, and no one foreign solid stays favoured, with over one atom a nm² of its foreign elements on the face, through all the doses (in unlimited growth, the precursor's) of the last cycle, or of most of the last ones where they swing. One usually is after some dose, so a real film may be impure. Growth doesn't count as self-limited where a longer dose of the precursor, or of a co-reactant with Al or Zn, was found to raise the deposit steeply, to several layers. All four functionals put every checked deposition from a halide, a carbonyl or RuO4 too far uphill, by about half of its enthalpy's mean size, so a lack of growth, or etching, may be false even where they agree. This model missed our pass mark against published processes (70% of each outcome right, and temperatures within 50 K, better than guessing their median and 75% in order). So did an earlier version, whose cases guided its changes. It ran at its own doses, on flat faces, and is fitted to no case, but wasn't built blind to any. Growth counted, self-limited or not, at any temperature that the paper tried, unless one foreign solid stayed favoured. The figures are rev-vdW-DF2's. Its new cases are too few for a pass. Of 6 processes that grew the metal, it grew it in 3, but all of those are just old cases with one more dose. In 6 that grew an oxide or a nitride, it grew no metal, but nothing else either. For 7 precursors, its temperatures of decomposition were a mean 219 K from the published ones (42% of the absolute temperature; +162 K with its sign), or 120 K (23%; +40 K) if their carbon can become graphite, against 85 K for guessing their median. Many of the published ones are only upper bounds, and one is disputed. On the old cases, which are no test of the changes, it grew the metal in 19 of the 24 that did (RPBE in 4, and rev-vdW-DF2 in 2 if every adsorbate crowds every other), and wrongly in 3 of the 11 that didn't. It was off by 78 K (16%; +58 K) in 18 lowest reported temperatures of growth, against 47 K for guessing, and by 267 K (50%; +255 K) in 8 of decomposition, or 126 K (24%; +37 K) with graphite, against 86 K. Temperatures outside 50 to 650 °C count as those ends, and without graphite 9 of the 15 precursors didn't decompose below 650 °C. Most of the processes that grew the metal burn the ligands of Ru, Rh or Ir, and none confirms the model's growth from a chloride, or of a silicide or an aluminide. The model also missed our pass mark on published processes for Co, Cu, Ni, Pt, W and four nitrides, with no silicide or aluminide among them. They were listed beforehand, but the model was then changed after runs on closely related cycles, and a few weren't calculated. In rev-vdW-DF2 it grew the metal in 13 of 15 that did (7 if every adsorbate crowds every other, and 4 in RPBE), though two of those were only a Cu precursor's own decomposition. The count stayed at 13 until more of nitrogen's steps were added, which made it 14, but that came after these results had been seen, so the gain is no test. It grew the metal in just 2 of 12 more that had been set aside as poorer tests. It grew a conducting nitride in 2 of 10 that did, and only from 450 °C. Of 28 that gave an oxide, another nitride or nothing, it wrongly grew the conductor in 11 (4 with that crowding), and nothing in 14. With O₂ or O₃ as the only co-reactant, all 12 processes of Co, Cu, Ni and W really gave oxides, but it gave the metal in 7. It was off by a mean 122 K (23% of the absolute temperature; +89 K with its sign) in 11 lowest reported temperatures of growth, most of all on the nitrides, against 79 K for guessing their median. In 11 temperatures of decomposition, many only bounds and none on Cu or Ni, it was off by 264 K (51%; +264 K), or 135 K (26%; +84 K) with graphite, against 66 K. Those figures count as 650 °C the 2 that didn't grow below that, and the 7 that didn't decompose (1 with graphite)."], "members": [{"member": "Mo₃Si(110)", "note": "Any metal from the precursor by itself grows at this compound face's rates, though it would soon cover the face, so such growth may be false. The precursor's carbon has no sink in the model's main runs, so any that stays shuts the face, and limits the growth by assumption. A lack of deposition by the precursor alone, or a window's upper end, is therefore no sign that it's stable. In the other limit, if its carbon can also become graphite with no barrier, which may be too easy, the precursor alone first goes on depositing at 100 °C in rev-vdW-DF2. Only bare C atoms and chains become graphite, so any other fragments can jam the face, and delay that by over 100 K. Growth counts as self-limited at 300 and 450 to 650 °C in r²SCAN+rVV10; 275 to 450 °C in optB88-vdW, though it's unlimited at a lower temperature. Only thresholds tell the two apart, so it may still rise in step with the dose. Growth counts as self-limited at 225 and 375 to 450 °C in rev-vdW-DF2, but may not be saturated, since at up to 100 K less the deposit rises steeply with a longer dose. Near or below the simulated amounts of N*, DFT's layers rebuild the face or react, so their saturation is unsure, and a real face may go on reacting.", "rev-vdW-DF2": 0.0, "r²SCAN+rVV10": 0.0, "optB88-vdW": 0.0, "RPBE": 0.0}, {"member": "Mo₅Si₃(110)", "note": "Any metal from the precursor by itself grows at this compound face's rates, though it would soon cover the face, so such growth may be false. The precursor's carbon has no sink in the model's main runs, so any that stays shuts the face, and limits the growth by assumption. A lack of deposition by the precursor alone, or a window's upper end, is therefore no sign that it's stable. In the other limit, if its carbon can also become graphite with no barrier, which may be too easy, the precursor alone first goes on depositing at 200 °C in rev-vdW-DF2. Only bare C atoms and chains become graphite, so any other fragments can jam the face, and delay that by over 100 K. In rev-vdW-DF2 at 350 °C a dose converts or removes nearly all of the main solid in the one layer within reach, so with a deeper reach it might go on.", "rev-vdW-DF2": 0.0, "r²SCAN+rVV10": 0.0, "optB88-vdW": 0.0, "RPBE": 0.0}, {"member": "hexagonal MoSi₂(10-11)", "note": "Any metal from the precursor by itself grows at this compound face's rates, though it would soon cover the face, so such growth may be false. The precursor's carbon has no sink in the model's main runs, so any that stays shuts the face, and limits the growth by assumption. A lack of deposition by the precursor alone, or a window's upper end, is therefore no sign that it's stable. In the other limit, if its carbon can also become graphite with no barrier, which may be too easy, the precursor alone first goes on depositing at 50 °C in rev-vdW-DF2. Only bare C atoms and chains become graphite, so any other fragments can jam the face, and delay that by over 100 K. In rev-vdW-DF2 at 50 °C a dose converts or removes nearly all of the main solid in the one layer within reach, so with a deeper reach it might go on. Near or below the simulated amounts of N*, DFT's layers rebuild the face or react, so their saturation is unsure, and a real face may go on reacting.", "rev-vdW-DF2": 0.0, "r²SCAN+rVV10": 0.0, "optB88-vdW": 0.0, "RPBE": 0.0}, {"member": "tetragonal MoSi₂(110)", "note": "Any metal from the precursor by itself grows at this compound face's rates, though it would soon cover the face, so such growth may be false. The precursor's carbon has no sink in the model's main runs, so any that stays shuts the face, and limits the growth by assumption. A lack of deposition by the precursor alone, or a window's upper end, is therefore no sign that it's stable. In the other limit, if its carbon can also become graphite with no barrier, which may be too easy, the precursor alone first goes on depositing at 225 °C in rev-vdW-DF2. Only bare C atoms and chains become graphite, so any other fragments can jam the face, and delay that by over 100 K. Growth counts as self-limited at 525 to 650 °C in rev-vdW-DF2; 525 to 650 °C in r²SCAN+rVV10; 475 to 650 °C in optB88-vdW, though it's unlimited at a lower temperature. Only thresholds tell the two apart, so it may still rise in step with the dose. In rev-vdW-DF2 at 350 to 400 °C a dose converts or removes nearly all of the main solid in the one layer within reach, so with a deeper reach it might go on.", "rev-vdW-DF2": 0.0, "r²SCAN+rVV10": 0.0, "optB88-vdW": 0.0, "RPBE": 0.0}, {"member": "tetragonal MoSi₂(112)", "note": "With shared crowding, 0 K. Any metal from the precursor by itself grows at this compound face's rates, though it would soon cover the face, so such growth may be false. The precursor's carbon has no sink in the model's main runs, so any that stays shuts the face, and limits the growth by assumption. A lack of deposition by the precursor alone, or a window's upper end, is therefore no sign that it's stable. In the other limit, if its carbon can also become graphite with no barrier, which may be too easy, the precursor alone first goes on depositing at 175 °C in rev-vdW-DF2. Only bare C atoms and chains become graphite, so any other fragments can jam the face, and delay that by over 100 K.", "rev-vdW-DF2": 25.0, "r²SCAN+rVV10": 25.0, "optB88-vdW": 0.0, "RPBE": 0.0}], "agreement": {"margin": 25.0, "all methods but RPBE": {"on_each_member's_sign": {"agree": 0, "disagree": 0, "too_close_to_tell": 5}, "on_each_pair's_order": {"agree": 0, "disagree": 0, "too_close_to_tell": 10}}, "all methods": {"on_each_member's_sign": {"agree": 0, "disagree": 0, "too_close_to_tell": 5}, "on_each_pair's_order": {"agree": 0, "disagree": 0, "too_close_to_tell": 10}}, "r²SCAN+rVV10 against rev-vdW-DF2": {"on_each_member's_sign": {"agree": 0, "disagree": 0, "too_close_to_tell": 5}, "on_each_pair's_order": {"agree": 0, "disagree": 0, "too_close_to_tell": 10}, "mean_difference": 0.0, "mean_absolute_difference_as_percent_of_the_mean_size": null, "mean_absolute_difference_in_changes_between_members_as_percent_of_their_mean_size": null}, "optB88-vdW against rev-vdW-DF2": {"on_each_member's_sign": {"agree": 0, "disagree": 0, "too_close_to_tell": 5}, "on_each_pair's_order": {"agree": 0, "disagree": 0, "too_close_to_tell": 10}, "mean_difference": -5.0, "mean_absolute_difference_as_percent_of_the_mean_size": null, "mean_absolute_difference_in_changes_between_members_as_percent_of_their_mean_size": null}, "RPBE against rev-vdW-DF2": {"on_each_member's_sign": {"agree": 0, "disagree": 0, "too_close_to_tell": 5}, "on_each_pair's_order": {"agree": 0, "disagree": 0, "too_close_to_tell": 10}, "mean_difference": -5.0, "mean_absolute_difference_as_percent_of_the_mean_size": null, "mean_absolute_difference_in_changes_between_members_as_percent_of_their_mean_size": null}}}]}